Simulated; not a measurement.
{"formula": "CaTi2O5", "space_group": "Pbam", "property": "band gap", "method": {"name": "HSE06, without phonons or spin–orbit coupling, but for the values that name the coupling", "program": "dft"}, "notes": ["Coordinates of k are in the reciprocal axes of the conventional cell."], "structure": {"cell": {"a": 7.559, "b": 8.531, "c": 5.854}, "sites": [["Ca", "4g", 0.1362, 0.3353, 0], ["Ti", "4e", 0, 0, 0.2407], ["Ti", "4h", 0.1152, 0.6424, 0.5], ["O", "4f", 0, 0.5, 0.2871], ["O", "4g", 0.1566, 0.0564, 0], ["O", "4h", 0.1585, 0.0742, 0.5], ["O", "8i", 0.1046, 0.7946, 0.2606]], "relaxed_in": "r²SCAN", "starting_structure": "a guess, made by putting other elements into another crystal's structure, and relaxing or resizing it with learned potentials"}, "values": {"band_gap_eV": 4.29, "gap_type": "indirect", "valence_top_at": "zone-boundary point k = (0, 0.5, 0)", "conduction_bottom_at": "Γ", "least_direct_gap_eV": 4.35, "least_direct_gap_at": "Γ", "band_gap_with_spin_orbit_eV": 4.29}, "ground_state": {"method": "r²SCAN", "program": "dft", "energy_above_hull_meV_per_atom": 0, "band_gap_eV": 3.1, "magnetic_order": "none"}, "notes_on_the_results": {"notes": ["Spin–orbit coupling doesn't change the gap in r²SCAN on this structure, and so is taken not to change HSE06's."], "on_the_method": {"known_error": "In our tests on 35 oxides of early transition metals to which it gave over 4 eV, HSE06's gap was always wider than the measured one, mostly an edge of absorption, by 1.0 eV on average."}}, "run_times": {"this_property": ["HSE06 single point with band energies (32 atoms, 16 k-points, bands at 4 k-points): 34 s on 16 vCPUs (AMD EPYC).", "r²SCAN+SOC single point with band energies (32 atoms, 24 k-points, with a search for the band edges over many further k-points): 25 s on 16 vCPUs (AMD EPYC).", "Together these used 16 vCPU-minutes.", "Of these, the runs added for a study of the band edges with spin–orbit coupling (methods run: r²SCAN+SOC) used 6.7 vCPU-minutes.", "A calculation may also rest on runs that weren't added for it."]}}